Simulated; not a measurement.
{"formula": "Zr6RuBr15", "space_group": "Im-3m", "property": "magnetic ground state among collinear orders", "method": {"name": "r²SCAN+rVV10", "program": "dft", "known_error": "On oxides and halides that come out as metals without a U in our tests, it told rightly whether a magnet has a net moment or is an antiferromagnet in 25 of 44, and gave moments to 32 of 38 that have no magnetic order. Its competing phases and elements may have used any of our builds. Put on one zero, their energies agreed within 0.13 meV per atom in nine of ten, but about one magnetic run in fifty ended in another state."}, "notes": ["The moments are spins alone, and a site's is that within a sphere whose radius is about 0.4 of its atom's shortest bond.", "Without a U, r²SCAN+rVV10 can turn an insulating oxide or halide with moments into a metal.", "r²SCAN+rVV10 can give a metal moments that are too large, or that the real one lacks, and can choose the wrong order."], "caution": "Some of these results are doubtful; see the notes after them.", "values": {"magnetic_order": "ferromagnetic", "kind_of_order_is_decided_in_this_method": false, "net_moment_μB_per_formula_unit": 0.98, "magnetisation_T": 0.018, "site_moments_μB": {"Zr": 0.07, "Ru": -0.06}, "spin_polarisation_at_fermi_level_percent": -90, "list_of_orders": [{"order": "parallel spins", "energy_meV_per_magnetic_atom": 0}, {"order": "no moments", "energy_meV_per_magnetic_atom": 3.1}]}, "structure": {"cell": {"a": 10.754}, "sites": [["Zr", "12e", 0.2384, 0, 0], ["Ru", "2a", 0, 0, 0], ["Br", "6b", 0, 0.5, 0.5], ["Br", "24h", 0, 0.2505, 0.2505]], "relaxed_in": "r²SCAN+rVV10", "starting_structure": "a guess, made by putting other elements into another crystal's structure, and relaxing or resizing it with learned potentials"}, "ground_state": {"method": "r²SCAN+rVV10", "program": "dft", "energy_above_hull_meV_per_atom": 0}, "notes_on_the_results": {"notes": ["By their coarse meshes of k-points, the list's energies can be several meV off.", "The polarisation is averaged over about 0.1 eV, and is negative since it favours the minority spin.", "The magnetic order is undecided, since the lowest states are too close to rank with confidence. One of them has no moments, and the values are for another. The pairs that Br bridges at over 140° are Zr–Br–Zr at 5.63 Å (180°), all parallel.", "No state is clearly lower than this one, of those found from seven collinear starts. The list's distances and energies, per Zr or Ru atom, are from rougher runs with fewer k-points, on the structure relaxed from parallel spins. With the full k-points, and relaxed only where that promised a gain, the best other state lies 3.2 meV per Zr or Ru atom higher. One rougher run, whose opposed spins are slight within the atomic spheres, ended 0.4 meV per Zr or Ru atom above parallel spins, and isn't counted among the other states.", "The ground state's Fermi level lies about 0.2 eV below a gap of about 1.0 eV, with 1 hole between them for every 22 atoms. The majority spin has a gap of 1.24 eV, with the Fermi level within 0.05 eV of its lower edge."]}}